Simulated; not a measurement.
{"formula": "Ag3TaF8", "space_group": "C2/c", "property": "Bader charges", "method": {"name": "r²SCAN, with Bader's analysis of the density", "program": "our DFT code", "known_error": "In our tests on over 100 crystals, our DFT code's and VASP's mean charges of an element differed by 0.01 e in the median, and by about 0.3 e at most, in perchlorates, where our DFT code's match a calculation with all the electrons."}, "notes": ["A Bader charge is not an oxidation state: in a salt it's usually smaller, and in an alloy it also counts how the atoms share the space.", "Our own script averages the atoms' charges, and gives any maximum of the density on a bond between two like atoms of a non-metal or metalloid to those atoms.", "The values leave out spin–orbit coupling.", "The remaining notes are on the crystal's structure and ground state.", "r²SCAN puts Cu's and Ag's filled d levels too high, so such a compound's gap is typically 1 to 2 eV too narrow, and can close."], "values": {"mean_charges_e": {"Ag": 0.82, "Ta": 3.28, "F": -0.72}, "mean_basin_volumes_Å3": {"Ag": 18.8, "Ta": 8.2, "F": 12.4}}, "structure": {"cell": {"a": 11.876, "b": 5.303, "c": 11.787, "beta": 117.79}, "sites": [["Ag", "4c", 0.25, 0.25, 0], ["Ag", "8f", 0.1394, 0.2176, 0.5912], ["Ta", "4e", 0, 0.3478, 0.25], ["F", "8f", 0.0501, 0.4404, 0.9104], ["F", "8f", 0.0659, 0.1473, 0.1534], ["F", "8f", 0.1501, 0.1544, 0.384], ["F", "8f", 0.1532, 0.4434, 0.7778]], "relaxed_in": "r²SCAN", "starting_structure": "a guess, made by putting other elements into another crystal's structure, and relaxing or resizing it with learned potentials"}, "ground_state": {"method": "r²SCAN", "program": "our DFT code", "energy_above_hull_meV_per_atom": 0, "magnetic_order": "none"}, "run_times": {"this_property": ["Our DFT code, r²SCAN single point with Bader charges (24 atoms, 128 k-points): 17 s on 16 vCPUs (AMD EPYC)."]}}